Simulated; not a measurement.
{"series": "added HCl (14/3 for each (1×1) cell), on bare (-111) faces of the class: oxide", "what_changes": "the material, and with it the slab's cell and thickness", "about": "These values are gathered from the members' own records, and the series may have further members that aren't given here. A pair of members is compared in the methods that have both. The methods disagree on it if two put it in opposite orders, each by more than any stated margin, and it's otherwise too close to tell if one is within that margin. Signs are counted likewise. A percentage is null where the mean size is within the margin. Agreement between methods doesn't show that they're right.", "quantities": [{"quantity": "the mean energy of HCl(g) → HCl(surface, split or whole), in eV", "methods_and_checks": ["r²SCAN+rVV10, on the lowest structures that a search on learned potentials and DFT's relaxations found. A mean or a change counts from the starting surface. RPBE, rev-vdW-DF2 and HSE06 are single points on the r²SCAN+rVV10 structures and lattice, and of those only rev-vdW-DF2 has dispersion. The cell keeps the untreated lattice, so a modified layer can be strained. Energies have no zero-point, thermal or spin–orbit terms, and none is a barrier. These values haven't been checked against measurements."], "members": [{"member": "bare monoclinic HfO₂(-111), at 10.7 per nm²", "note": "Back bonds broken in the cell: 11. Added atoms that lie beneath a neighbour, other than H on N, O or a halogen: 2. Atoms other than H, N, O, S and halogens that lie over 1.2 Å from the starting places that they best match: 1 Hf (up to 5.5 Å; 1 lifted by over 1.5 Å, and at most 4.7). Still whole: 1 of the 14 HCl. New bonds among the surface's own atoms: 2 Hf–O. Formed, and still on the surface: 2 H₂O (2 bonded to an atom of the surface) and 1 H₃O⁺.", "r²SCAN+rVV10": -1.12, "RPBE": -0.48, "rev-vdW-DF2": -0.96, "HSE06": -0.85}, {"member": "bare monoclinic ZrO₂(-111), at 10.5 per nm²", "note": "Back bonds broken in the cell: 11. Added atoms that lie beneath a neighbour, other than H on N, O or a halogen: 2. Atoms other than H, N, O, S and halogens that lie over 1.2 Å from the starting places that they best match: 1 Zr (up to 5.5 Å; 1 lifted by over 1.5 Å, and at most 4.8). Still whole: 1 of the 14 HCl. New bonds among the surface's own atoms: 2 Zr–O. Formed, and still on the surface: 2 H₂O (2 bonded to an atom of the surface) and 1 H₃O⁺.", "r²SCAN+rVV10": -1.09, "RPBE": -0.47, "rev-vdW-DF2": -0.95, "HSE06": -0.84}], "agreement": {"margin": 0.03, "all methods": {"on_each_member's_sign": {"agree": 2, "disagree": 0}, "on_each_pair's_order": {"agree": 0, "disagree": 0, "too_close_to_tell": 1}}, "RPBE against r²SCAN+rVV10": {"on_each_member's_sign": {"agree": 2, "disagree": 0}, "on_each_pair's_order": {"agree": 0, "disagree": 0, "too_close_to_tell": 1}, "mean_difference": 0.63, "mean_absolute_difference_as_percent_of_the_mean_size": 57.0, "mean_absolute_difference_in_changes_between_members_as_percent_of_their_mean_size": 66.7}, "rev-vdW-DF2 against r²SCAN+rVV10": {"on_each_member's_sign": {"agree": 2, "disagree": 0}, "on_each_pair's_order": {"agree": 0, "disagree": 0, "too_close_to_tell": 1}, "mean_difference": 0.15, "mean_absolute_difference_as_percent_of_the_mean_size": 13.6, "mean_absolute_difference_in_changes_between_members_as_percent_of_their_mean_size": 66.7}, "HSE06 against r²SCAN+rVV10": {"on_each_member's_sign": {"agree": 2, "disagree": 0}, "on_each_pair's_order": {"agree": 0, "disagree": 0, "too_close_to_tell": 1}, "mean_difference": 0.26, "mean_absolute_difference_as_percent_of_the_mean_size": 23.5, "mean_absolute_difference_in_changes_between_members_as_percent_of_their_mean_size": 66.7}}}, {"quantity": "the rise of the vacuum level over the slab's inside, in eV", "methods_and_checks": ["r²SCAN+rVV10, on the lowest structures that a search on learned potentials and DFT's relaxations found. A mean or a change counts from the starting surface. RPBE, rev-vdW-DF2 and HSE06 are single points on the r²SCAN+rVV10 structures and lattice, and of those only rev-vdW-DF2 has dispersion. The cell keeps the untreated lattice, so a modified layer can be strained. Energies have no zero-point, thermal or spin–orbit terms, and none is a barrier. These values haven't been checked against measurements. A rebuilt layer's shift of levels depends on the structure that its search ended in, which all the methods share. In 76 such layers a second search moved it by a mean 22% (0.24 eV) in r²SCAN+rVV10, and by up to 2 eV, with a change of sign. It moved 78 plain overlayers' shifts by a mean 4%, and seven of those by 0.05 to 0.5 eV."], "members": [{"member": "bare monoclinic HfO₂(-111), at 10.7 per nm²", "r²SCAN+rVV10": 2.02, "RPBE": 2.05, "rev-vdW-DF2": 1.86, "HSE06": 2.14}, {"member": "bare monoclinic ZrO₂(-111), at 10.5 per nm²", "r²SCAN+rVV10": 2.1, "RPBE": 2.1, "rev-vdW-DF2": 1.92, "HSE06": 2.2}], "agreement": {"margin": 0.03, "all methods": {"on_each_member's_sign": {"agree": 2, "disagree": 0}, "on_each_pair's_order": {"agree": 1, "disagree": 0}}, "RPBE against r²SCAN+rVV10": {"on_each_member's_sign": {"agree": 2, "disagree": 0}, "on_each_pair's_order": {"agree": 1, "disagree": 0}, "mean_difference": 0.015, "mean_absolute_difference_as_percent_of_the_mean_size": 0.7, "mean_absolute_difference_in_changes_between_members_as_percent_of_their_mean_size": 37.5}, "rev-vdW-DF2 against r²SCAN+rVV10": {"on_each_member's_sign": {"agree": 2, "disagree": 0}, "on_each_pair's_order": {"agree": 1, "disagree": 0}, "mean_difference": -0.17, "mean_absolute_difference_as_percent_of_the_mean_size": 8.3, "mean_absolute_difference_in_changes_between_members_as_percent_of_their_mean_size": 25.0}, "HSE06 against r²SCAN+rVV10": {"on_each_member's_sign": {"agree": 2, "disagree": 0}, "on_each_pair's_order": {"agree": 1, "disagree": 0}, "mean_difference": 0.11, "mean_absolute_difference_as_percent_of_the_mean_size": 5.3, "mean_absolute_difference_in_changes_between_members_as_percent_of_their_mean_size": 25.0}}}]}